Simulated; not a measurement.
{"property": "segregation of a dopant, solute or vacancy to a planar fault", "host": "Ta", "host_structure": "bcc", "fault": "coherent twin boundary on (1 1 2)", "guest": "Nb on a site of Ta", "series": ["Guests on sites of Ta at the coherent twin boundary on (1 1 2) in bcc Ta"], "definition": "A segregation energy is that of the cell with the guest at a site, less that with it at the reference, 8.8 Å from the fault's middle. A negative one means that the fault binds the guest. The crystal is mirrored across the boundary. As the clean fault relaxed, its two sides moved 0.5 Å sideways from the ideal structure's.", "method": "r²SCAN, with plane waves and PAW, in a fixed periodic cell of 156 sites, in which the faults lie 18 Å apart and the guest 9.3 Å from its images. The learned potential PET-MAD, which knows no charge, relaxed 15 starts, with the guest or its neighbours pushed off each site. r²SCAN relaxed every atom, from each ideal site, keeping each start's symmetry, with each grain's centre held sideways. The plane waves faded out smoothly about a cutoff of 330 eV, with Gaussian smearing of 0.2 eV, and energies are taken to zero width. It was relaxed on 4×4×1 k-points, and its energy is on 7×6×2 (generalised). The DFT code's search for lower electronic states ran on each final structure, on the coarser mesh, and included magnetic ones. PBEsol and RPBE repeated the main sites as single points on r²SCAN's structures, at 300 and 300 eV. The structures were scaled by 0.993 for PBEsol and 1.010 for RPBE, which brings the pure host to that functional's own volume. There is no spin–orbit coupling, and no vibration or temperature. Neighbours are listed out to 3.49 Å, or to 1.22 times the nearest one's distance if that is more.", "known_errors": "These segregation energies haven't been checked against measurements. Wider or longer cells, or denser k-meshes, moved the energies of ten substitutional solutes in nonmagnetic elemental metals by 0.005 eV (5%) on average, and at most by 0.02. Larger cells weren't tried in compounds. A search with three times the starts and no symmetry changed one of 13 cases drawn at random, none of them an interstitial, by over 0.01 eV. That was Ni in TiN, by 0.06, which can leave its site in several directions. A metal's expansion is an estimate, corrected by the finer mesh's stress and a guessed stiffness, and can differ by 0.05 Å from its relaxed structure's.", "segregation_energy_on_the_site_nearest_the_fault's_middle_eV": {"r2SCAN": 0.05, "PBEsol": 0.046, "RPBE": 0.048}, "agreement": "The methods agree on the sign. They span 0.004, or 8% of their mean size.", "lowest_site_near_the_fault": {"height_ang": -2.08, "segregation_energy_eV": {"r2SCAN": -0.042, "PBEsol": -0.033, "RPBE": -0.036}}, "sites": [{"height_ang": -0.67, "segregation_energy_eV": {"r2SCAN": 0.05, "PBEsol": 0.046, "RPBE": 0.048}, "r2SCAN": {"without_the_guest": {"neighbours_ang": "1 Ta at 2.810, 2 Ta at 2.856, 2 Ta at 2.862, 1 Ta at 2.909, 4 Ta at 3.054, 1 Ta at 3.258, 2 Ta at 3.385", "bader_charge_e": 0.02}, "neighbours_ang": "1 Ta at 2.803, 2 Ta at 2.846, 2 Ta at 2.854, 1 Ta at 2.909, 2 Ta at 3.062, 2 Ta at 3.070, 1 Ta at 3.271, 2 Ta at 3.398", "move_off_the_site_ang": 0.0, "bader_charge_e": 0.19, "segregation_on_the_coarser_mesh_eV": 0.051}}, {"height_ang": -2.08, "segregation_energy_eV": {"r2SCAN": -0.042, "PBEsol": -0.033, "RPBE": -0.036}, "r2SCAN": {"without_the_guest": {"neighbours_ang": "1 Ta at 2.810, 1 Ta at 2.824, 2 Ta at 2.843, 2 Ta at 2.856, 2 Ta at 2.862, 1 Ta at 3.281, 2 Ta at 3.289, 2 Ta at 3.385", "bader_charge_e": -0.04}, "neighbours_ang": "1 Ta at 2.796, 1 Ta at 2.819, 2 Ta at 2.837, 2 Ta at 2.845, 2 Ta at 2.854, 1 Ta at 3.305, 2 Ta at 3.310, 2 Ta at 3.396", "move_off_the_site_ang": 0.01, "bader_charge_e": 0.12, "segregation_on_the_coarser_mesh_eV": -0.042}}, {"height_ang": -3.38, "segregation_energy_eV": {"r2SCAN": 0.007}, "r2SCAN": {"without_the_guest": {"neighbours_ang": "2 Ta at 2.843, 3 Ta at 2.862, 2 Ta at 2.868, 1 Ta at 2.909, 1 Ta at 3.258, 2 Ta at 3.289, 2 Ta at 3.301, 1 Ta at 3.318", "bader_charge_e": 0.02}, "neighbours_ang": "2 Ta at 2.833, 2 Ta at 2.848, 3 Ta at 2.857, 1 Ta at 2.903, 1 Ta at 3.277, 4 Ta at 3.313, 1 Ta at 3.334", "move_off_the_site_ang": 0.0, "bader_charge_e": 0.18, "segregation_on_the_coarser_mesh_eV": 0.007}}, {"height_ang": -7.44, "segregation_energy_eV": {"r2SCAN": 0.003}, "r2SCAN": {"without_the_guest": {"neighbours_ang": "7 Ta at 2.862, 1 Ta at 2.866, 3 Ta at 3.302, 3 Ta at 3.309", "bader_charge_e": 0.0}, "neighbours_ang": "7 Ta at 2.851, 1 Ta at 2.856, 1 Ta at 3.319, 5 Ta at 3.326", "move_off_the_site_ang": 0.0, "bader_charge_e": 0.16, "segregation_on_the_coarser_mesh_eV": 0.002}}, {"height_ang": -8.79, "role": "the reference", "stands_at_eV": 0.0, "r2SCAN": {"without_the_guest": {"neighbours_ang": "8 Ta at 2.862, 6 Ta at 3.307", "bader_charge_e": 0.0}, "neighbours_ang": "8 Ta at 2.852, 2 Ta at 3.322, 4 Ta at 3.328", "move_off_the_site_ang": 0.0, "bader_charge_e": 0.15}}], "relaxation_volume_at_the_reference_from_the_cell's_pressure_r2SCAN_ang3": 0.0, "clean_fault_r2SCAN": {"energy_mJ_per_m2": 255, "expansion_along_the_normal_ang": 0.04, "volume_for_each_site_ang3": 18.09}, "perfect_crystal_r2SCAN": {"space_group": "Im-3m (229)", "unstrained_cell_to_which_the_indices_refer": {"a_ang": 3.305, "b_ang": 3.305, "c_ang": 3.305, "alpha": 90.0, "beta": 90.0, "gamma": 90.0}, "bulk_modulus_at_fixed_shape_and_sites_GPa": 200}, "structures_r2SCAN": {"about": "The atoms are those nearest the guest, in Å from it, with z along the fault's normal.", "cell_ang": [[0.0, -9.348, 0.0], [8.587, 4.674, 0.0], [0.0, 0.0, 35.15]], "at_a_height_of_-0.67_ang": ["Nb 0.000 0.000 0.000", "Ta -0.564 0.000 2.746", "Ta -2.845 0.000 -0.008", "Ta 2.847 0.000 -0.002", "Ta 0.853 -2.335 -1.402", "Ta 0.853 2.335 -1.402", "Ta -1.056 0.000 -2.711", "Ta -1.431 2.348 1.347", "Ta -1.431 -2.348 1.347", "Ta 1.439 -2.349 1.356", "Ta 1.439 2.349 1.356", "Ta 1.812 0.000 -2.723", "Ta -2.012 2.347 -1.410", "Ta -2.012 -2.347 -1.410", "Ta 2.290 0.000 2.755", "Ta -3.423 0.000 2.743", "Ta 3.713 -2.333 -1.403", "Ta 3.713 2.333 -1.403", "Ta 0.001 4.674 0.001", "Ta -0.087 -2.336 -4.063", "Ta -0.087 2.336 -4.063", "Ta 0.379 -2.337 4.056", "Ta 0.379 2.337 4.056", "Ta -3.917 0.000 -2.710", "Ta -4.290 2.338 1.346", "Ta -4.290 -2.338 1.346"], "at_the_reference": ["Nb 0.000 0.000 0.000", "Ta 0.944 -2.329 -1.345", "Ta 2.851 0.000 -0.001", "Ta -0.944 2.329 1.345", "Ta 0.944 2.329 -1.345", "Ta -2.851 0.000 0.001", "Ta -0.944 -2.329 1.345", "Ta 0.954 0.000 2.689", "Ta -0.954 0.000 -2.689", "Ta 1.914 0.000 -2.715", "Ta -1.914 0.000 2.715", "Ta 1.925 -2.350 1.358", "Ta -1.925 2.350 -1.358", "Ta 1.925 2.350 1.358", "Ta -1.925 -2.350 -1.358", "Ta -3.804 2.336 1.349", "Ta 3.804 -2.336 -1.349", "Ta -3.804 -2.336 1.349", "Ta 3.804 2.336 -1.349", "Ta -0.001 -2.335 4.046", "Ta 0.001 -2.335 -4.046", "Ta -0.001 2.335 4.046", "Ta 0.001 2.335 -4.046", "Ta 3.817 0.000 2.696", "Ta -3.817 0.000 -2.696", "Ta 0.000 -4.674 0.000"]}, "run_times": ["r²SCAN relaxation of the perfect crystal, in the DFT code (1 atoms): 18 s on 8 vCPUs (AMD EPYC).", "a search of a boundary's structures on the learned potential PET-MAD (26 atoms): 58 s on 16 vCPUs (AMD EPYC).", "r²SCAN relaxation of a fault, with single points of it and of the perfect crystal, in the DFT code, in which at least one calculation stopped for want of memory (26 atoms): 2,275 s on 16 vCPUs (AMD EPYC).", "a search of a guest's sites and forms on the learned potential PET-MAD (156 atoms): 26 s on 16 vCPUs (Intel Xeon).", "r²SCAN runs of the wide cell without a guest, in the DFT code, 2 runs (156 atoms): 630 to 1,662 s each on 16 vCPUs (AMD EPYC, Intel Xeon).", "r²SCAN relaxation and single point of a guest at one site, in the DFT code, 5 runs (156 atoms): 1,971 to 4,470 s each on 32 vCPUs (AMD EPYC, AMD EPYC 9755, Intel Xeon).", "PBEsol search for the perfect crystal's volume, in the DFT code (1 atoms): 7 s on 8 vCPUs (AMD EPYC).", "PBEsol single points on r²SCAN's structures, in the DFT code, 3 runs (156 atoms): 1,931 to 3,761 s each on 16 vCPUs (AMD EPYC 9755, Intel Xeon 6975P-C, Intel Xeon Platinum 8488C).", "RPBE search for the perfect crystal's volume, in the DFT code (1 atoms): 6 s on 8 vCPUs (AMD EPYC).", "RPBE single points on r²SCAN's structures, in the DFT code, 3 runs (156 atoms): 1,775 to 5,294 s each on 16 vCPUs (AMD EPYC 9755, Intel Xeon 6975P-C)."]}